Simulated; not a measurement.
{"formula": "Eu4Ge3Si", "space_group": "Pmm2", "property": "magnetic ground state among collinear orders", "method": {"name": "r²SCAN", "program": "dft", "known_error": "On compounds whose moments are Eu's in our tests, it told rightly whether a magnet has a net moment or is an antiferromagnet in 40 of 65, gave a net moment to 25 of the 51 antiferromagnets, and gave moments to all 6 that have no magnetic order. Its competing phases and elements may have used any of our builds. Put on one zero, their energies agreed within 0.13 meV per atom in nine of ten, but about one magnetic run in fifty ended in another state."}, "notes": ["The moments are spins alone, and a site's is that within a sphere whose radius is about 0.4 of its atom's shortest bond.", "A label such as Eu1 counts that element's sites, in the structure's order.", "The polarisation is averaged over about 0.1 eV.", "Eu's filled 4f levels lie too high, and can add states of one spin at the Fermi level, so the polarisation may be far too large.", "r²SCAN puts Eu's filled 4f levels too high, which narrows the gap of a compound of divalent Eu or closes it, and its volume can be 5% too small.", "r²SCAN can choose the wrong magnetic order in a metal."], "caution": "Some of these results are doubtful; see the notes after them.", "values": {"magnetic_order": "ferromagnetic", "kind_of_order_is_decided_in_this_method": true, "net_moment_μB_per_formula_unit": 28.63, "magnetisation_T": 1.61, "site_moments_μB": {"Eu1": 6.83, "Eu2": 6.83, "Eu3": 6.84, "Eu4": 6.83, "Ge1": -0.04, "Ge2": -0.04, "Ge3": -0.04, "Si": -0.05}, "spin_polarisation_at_fermi_level_percent": 80, "list_of_orders": [{"order": "parallel spins", "energy_meV_per_magnetic_atom": 0}, {"order": "spins opposed in all of the Eu1–Eu3 pairs at 3.71 Å, none of the Eu2–Eu4 pairs at 3.74 Å and none of the Eu2–Eu3 pairs at 3.92 Å", "energy_meV_per_magnetic_atom": 7.2}, {"order": "spins opposed in none of the Eu1–Eu3 pairs at 3.71 Å, all of the Eu2–Eu4 pairs at 3.74 Å and none of the Eu2–Eu3 pairs at 3.92 Å", "energy_meV_per_magnetic_atom": 7.7}]}, "structure": {"cell": {"a": 4.026, "b": 4.606, "c": 11.146}, "sites": [["Eu", "1a", 0, 0, 0], ["Eu", "1b", 0, 0.5, 0.4997], ["Eu", "1c", 0.5, 0, 0.2791], ["Eu", "1d", 0.5, 0.5, 0.7824], ["Ge", "1a", 0, 0, 0.7124], ["Ge", "1b", 0, 0.5, 0.2092], ["Ge", "1c", 0.5, 0, 0.5675], ["Si", "1d", 0.5, 0.5, 0.0715]], "relaxed_in": "r²SCAN", "starting_structure": "a guess, made by putting other elements into another crystal's structure, and relaxing or resizing it with learned potentials"}, "ground_state": {"method": "r²SCAN", "program": "dft", "energy_above_hull_meV_per_atom": 4}, "notes_on_the_results": {"notes": ["By their coarse meshes of k-points, the list's energies can be several meV off.", "This is the lowest state found from 29 collinear starts. The list's distances and energies, per Eu, are from rougher runs with fewer k-points, on the structure relaxed from parallel spins. With the two compared states relaxed and with the full k-points, the best other state lies 5.9 meV per Eu higher. The list leaves out further states, from +18.8 up."]}}